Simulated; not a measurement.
{"reaction": "Si(CH3)2(N(CH3)2)2 + SiF(OSiH3)3 → SiF(CH3)2(N(CH3)2) + Si(OSiH3)3(N(CH3)2)", "site": "SiF(OSiH3)3 stands for a fluoride. The surface is silica.", "what": "Exchange. It breaks Si–N and Si–F, and makes Si–F and Si–N.", "about": "In area-selective deposition, unwanted growth often starts at a few sites or flaws of the surface that should stay bare. This is one first reaction at such a site, of a precursor, a fragment of one, an inhibitor, a co-reactant or a by-product. The second reactant is a small molecule that stands for one site of a surface, and its other groups only cap the bonds that would go on into the solid. It's free in the gas, so it lacks the solid's stiffness, crowding and neighbouring sites, and a cap that bends round and binds can set a value or a trend. Each molecule is taken as a monomer, though some dimerise, as many of Al's do. The entropies and rates are those of two free molecules, so they don't give a chance of sticking to a surface. The reaction was listed by rule, so the same pair may react faster in another way, and its molecules may never have been made. A complex may be held by a cap, and needn't be the lowest. Formulas show which atoms were joined at the start, and no multiple bonds.", "method": {"program": "PySCF 2.15.1, in Gaussian basis sets with density fitting. Elements beyond Kr have scalar-relativistic core potentials, and lighter ones no relativity.", "search": "The learned potential OrbMol-v2 searched each molecule's shapes, conformers and spins. It sought the path from random guesses with the bonds half made, and by drawing the free molecules together, and followed each saddle down on both sides. Isomers of one complex are taken to interconvert freely.", "structures": "The lowest few forms of each molecule and the lowest path's saddles were relaxed in ωB97X-D3(BJ), in def2-TZVP with def2-SVP on C and H. So were that path's intermediates, and the reactants' complex and the deepest one where the potential binds them by over 34 kJ/mol, in one whole spin. That functional also gave the harmonic vibrations (by finite differences), the dipoles, the Mayer bond orders and the Hirshfeld charges, whose free atoms are spherical, spin-restricted Hartree–Fock ones.", "energies": "Single points on those structures in def2-TZVPD, with no counterpoise correction. ωB97M-V is the main method, and each molecule has the spin that is lowest in it. Open shells are unrestricted, and so is a singlet saddle, pair's complex or molecule with a partly filled d shell, where ωB97X-D3(BJ) finds that lower. Those states were tested for stability only in that functional, from which the others start. The d⁰ molecules of Cr, Ru and Os were tested too, unless a doubt says otherwise, but are taken as open shells only where all four functionals prefer that by 8 kJ/mol or more, since exact exchange favours it. Other singlet molecules are restricted and untested. r²SCAN has no exact exchange, and usually puts barriers too low. Spin–orbit coupling is left out, but for the levels of free O, OH and halogen atoms, which are from separate first-order PBE0 runs in our DFT code.", "thermal_terms": "Ideal gases at 1 bar, of rigid rotors with unscaled harmonic vibrations, each in one conformer. The entropy of modes under about 100 cm⁻¹ is damped by Grimme's formula. All the methods share these terms.", "rates": "Transition-state theory from the free reactants over each saddle, with Eckart's tunnelling. That is in series with their meeting, as hard spheres 5 Å across, and with the products' parting, by detailed balance with such a meeting (or for a single product, with its falling apart at kT/h). They're forward rates, in the limit of high pressure, with any complex in a steady state. An error of 10 kJ/mol changes one eightfold at 300 °C. The shared entropies' error can be tenfold too, and isn't in the spread."}, "known_errors": ["Against measurements on small molecules, ωB97M-V missed three of our five marks. Its reaction enthalpies are off by 7 kJ/mol on average (8%) in 27 cases with no transition metal, which passed, and by 20 (24%) in 14 with one, which missed. Its 16 rates of abstraction are off threefold on average, which passed. Its 12 other rates are off twentyfold, and their changes between like cases by 106%, which missed. The worst are its only two of transition metals: Ti(NMe2)4 with NH3 is ten million times too slow, for no known reason, and Fe(CO)4 with H2, which changes spin, 20,000 times too fast. Its 20 activation energies are off by 7 kJ/mol (42%), which missed. In that order CCSD(T), which lacks that Ti case, is off by 6%, 16%, elevenfold, eightfold and 21%. Four more cases have no calculated rate. Nearly all the rates are of silanes and germanes, and none is of Mo, W, Ru, Rh or Ir, nor of an exchange between centres, a silylation, an addition to an oxo or a transfer of O.", "In 47 random cases with a rate, most of them small, a separate search from other random starts gave one over ten times higher in 1 (2%), by 300,000 times, and over ten times lower in 2.", "DFT refines only the potential's lowest saddle for a stage, unless that fails. ", "No site's model was checked against a measurement on a surface. So a small difference between two sites may be chance."], "molecules": {"Si(CH3)2(N(CH3)2)2": {"spin": "singlet", "reacting_bonds": ["Si–N 1.73 Å, order 1.09"], "charges_e": ["Si +0.43"], "dipole_D": 0.1, "symmetry_number": 2}, "SiF(OSiH3)3": {"spin": "singlet", "reacting_bonds": ["Si–F 1.58 Å, order 1.22"], "charges_e": ["Si +0.63"], "dipole_D": 2.32, "symmetry_number": 3}, "SiF(CH3)2(N(CH3)2)": {"spin": "singlet", "reacting_bonds": ["Si–F 1.62 Å, order 1.09"], "charges_e": ["Si +0.46"], "dipole_D": 1.78, "symmetry_number": 1}, "Si(OSiH3)3(N(CH3)2)": {"spin": "singlet", "reacting_bonds": ["Si–N 1.69 Å, order 1.21"], "charges_e": ["Si +0.57"], "dipole_D": 1.27, "symmetry_number": 1}}, "reaction_enthalpy_at_298_K_kJ_mol": {"ωB97M-V": -17.0, "PW6B95-D3(BJ)": -16.4, "PBE0-D3(BJ)": -16.0, "r²SCAN-D4": -16.2, "range": "1.0 kJ/mol, 6% of their mean size", "signs": "agree"}, "of_which_zero_point_kJ_mol": 0.6, "reaction_entropy_at_298_K_J_mol_K": 13.8, "ωB97M-V_reaction_free_energy_at_1_bar_kJ_mol": {"100 °C": -22.1, "200 °C": -23.5, "300 °C": -24.9, "400 °C": -26.3}, "paths": [{"whole_spin": "singlet", "tries": 248, "path": "The lowest found. A lower one may exist.", "stages": [{"saddle_between": "the reactants' complex and the products' complex, by descents on the potential, whose saddle is like this one", "imaginary_mode_cm-1": "119i", "enthalpy_over_the_free_reactants_at_298_K_kJ_mol": {"ωB97M-V": 57.9, "PW6B95-D3(BJ)": 58.0, "PBE0-D3(BJ)": 69.1, "r²SCAN-D4": 63.5, "range": "11.2 kJ/mol, 18% of their mean size", "signs": "agree"}, "of_which_zero_point_kJ_mol": 12.3, "entropy_at_298_K_J_mol_K": -241.2, "parting": ["Si–N 2.31 Å, order 0.35", "Si–F 2.47 Å, order 0.09"], "forming": ["Si–F 1.72 Å, order 0.77", "Si–N 1.78 Å, order 0.94"], "charge_on_the_first_reactants_atoms_e": 0.14, "structure_Å": "C 0.00 0.00 0.00; H 0.46 0.20 0.98; H -1.04 -0.31 0.16; H 0.01 0.93 -0.59; N 0.75 -1.08 -0.69; C 0.08 -1.41 -1.97; H 0.61 -2.24 -2.46; H -0.95 -1.73 -1.77; H 0.05 -0.54 -2.65; Si 0.82 -3.12 0.39; C -0.93 -2.67 0.99; H -1.69 -2.40 0.25; H -0.87 -1.87 1.74; H -1.30 -3.57 1.53; C 1.67 -3.15 2.07; H 1.88 -2.11 2.40; H 2.62 -3.69 2.05; H 1.02 -3.60 2.84; N 0.48 -4.59 -0.45; C 1.52 -5.54 -0.82; H 2.51 -5.18 -0.52; H 1.55 -5.71 -1.92; H 1.35 -6.52 -0.34; C -0.83 -5.12 -0.76; H -0.88 -5.45 -1.82; H -1.08 -6.00 -0.13; H -1.62 -4.38 -0.61; F 2.32 -2.93 -0.42; Si 2.41 -0.53 -0.99; O 2.26 1.02 -1.51; Si 2.84 1.77 -2.85; H 2.24 1.20 -4.08; H 4.32 1.65 -2.92; H 2.47 3.20 -2.75; O 3.18 -1.25 -2.22; Si 3.67 -2.71 -2.79; H 2.52 -3.57 -3.14; H 4.43 -2.41 -4.04; H 4.58 -3.40 -1.85; O 3.20 -0.47 0.41; Si 4.55 -1.04 1.16; H 4.33 -0.93 2.63; H 4.83 -2.44 0.79; H 5.71 -0.19 0.78"}]}], "rates": {"°C": [100, 200, 300, 400], "log10_rate_constant_cm3_per_molecule_and_s": {"ωB97M-V": [-27.1, -25.1, -23.8, -22.8], "PW6B95-D3(BJ)": [-27.1, -25.1, -23.8, -22.8], "PBE0-D3(BJ)": [-28.6, -26.3, -24.8, -23.7], "r²SCAN-D4": [-27.8, -25.7, -24.3, -23.3], "range": [1.5, 1.2, 1.0, 0.9]}, "ωB97M-V_log10_chance_per_collision": [-17.5, -15.5, -14.3, -13.3], "ωB97M-V_limited_at_300_°C_by": "a saddle", "ωB97M-V_tunnelling_factor_at_the_highest_saddle": [1.0, 1.0, 1.0, 1.0]}, "run_times": ["search over shapes, conformers and spins, with the learned potential OrbMol-v2, 2 runs (25 to 27 atoms): 79 to 131 s each on 16 vCPUs (AMD EPYC, Intel Xeon).", "ωB97X-D3(BJ) relaxations and vibrations, and single points in four functionals, in PySCF, 2 runs (19 to 27 atoms): 837 to 2,065 s each on 8 vCPUs (AMD EPYC, Intel Xeon).", "search over shapes, conformers and spins, with the learned potential OrbMol-v2, 2 runs (17 to 19 atoms): 45 to 47 s each on 4 vCPUs (AMD EPYC, Intel Xeon).", "ωB97X-D3(BJ) relaxations and vibrations, and single points in four functionals, in PySCF, 2 runs (17 to 25 atoms): 857 to 3,563 s each on 16 vCPUs (AMD EPYC).", "search for a reaction's path, with the learned potential OrbMol-v2 (44 atoms): 4,405 s on 16 vCPUs (AMD EPYC).", "ωB97X-D3(BJ) saddle search and vibrations, and single points in four functionals, in PySCF (44 atoms): 11,739 s on 32 vCPUs (AMD EPYC).", "search for a reaction's path, with the learned potential OrbMol-v2 (44 atoms): 2,596 s on 32 vCPUs (AMD EPYC)."]}